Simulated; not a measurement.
{"series": "Covers on the 0.87 nm (111) film of TiSi2 (C54) with both faces ending in Si that, as cut, lies 0.28 Å above the next layer, of Si", "what_changes": "the element on its upper face, at 4.4 atoms per nm²", "about": "These values are gathered from the members' own records, and the series may have further members that aren't given here. A pair of members is compared in the methods that have both. The methods disagree on it if two put it in opposite orders, each by more than any stated margin, and it's otherwise too close to tell if one is within that margin. Signs are counted likewise. A percentage is null where the mean size is within the margin. Agreement between methods doesn't show that they're right.", "quantities": [{"quantity": "the change in the ballistic conductance along [1-10], in % of the bare film's", "methods_and_checks": ["Plane-wave DFT in VASP, for perfect, free-standing cuts through the crystal, relaxed in r²SCAN, and scaled to each other method's lattice. The cover has one atom in each repeat of the bare film, or 4.4 per nm². It's perfectly ordered, so it changes the bands but scatters nothing. Its atoms lie 4.8 Å apart, in rows that are 4.7 Å apart and run at 0° to [1-10] and 76° to [10-1]. Sizes are nominal. The ballistic conductance counts the open channels at 300 K, and isn't a resistivity. It hasn't been checked against measurements."], "members": [{"member": "Cl", "note": "Of the bare film. An atom moved by 0.7 Å from the ideal cut, so this has partly rebuilt itself, and may no longer have the named faces or the crystal's packing.", "r²SCAN": -15.0, "PBEsol": -13.0, "RPBE": -15.0}, {"member": "F", "note": "Of the bare film. An atom moved by 0.7 Å from the ideal cut, so this has partly rebuilt itself, and may no longer have the named faces or the crystal's packing.", "r²SCAN": -20.0, "PBEsol": -22.0, "RPBE": -20.0}, {"member": "H", "note": "Of the bare film. An atom moved by 0.7 Å from the ideal cut, so this has partly rebuilt itself, and may no longer have the named faces or the crystal's packing.", "r²SCAN": -28.0, "PBEsol": -28.0, "RPBE": -26.0}, {"member": "N", "note": "Of the bare film. An atom moved by 0.7 Å from the ideal cut, so this has partly rebuilt itself, and may no longer have the named faces or the crystal's packing.", "r²SCAN": -7.0, "PBEsol": -8.0, "RPBE": -7.0}, {"member": "O", "note": "An atom moved by 0.7 Å from the bare film, so this has partly rebuilt itself, and may no longer have the named faces or the crystal's packing. Of the bare film. An atom moved by 0.7 Å from the ideal cut, so this has partly rebuilt itself, and may no longer have the named faces or the crystal's packing.", "r²SCAN": -13.0, "PBEsol": -16.0, "RPBE": -15.0}], "agreement": {"margin": 3.0, "all methods": {"on_each_member's_sign": {"agree": 5, "disagree": 0}, "on_each_pair's_order": {"agree": 9, "disagree": 0, "too_close_to_tell": 1}}, "PBEsol against r²SCAN": {"on_each_member's_sign": {"agree": 5, "disagree": 0}, "on_each_pair's_order": {"agree": 9, "disagree": 0, "too_close_to_tell": 1}, "mean_difference": -0.8, "mean_absolute_difference_as_percent_of_the_mean_size": 9.6, "mean_absolute_difference_in_changes_between_members_as_percent_of_their_mean_size": 24.5}, "RPBE against r²SCAN": {"on_each_member's_sign": {"agree": 5, "disagree": 0}, "on_each_pair's_order": {"agree": 9, "disagree": 0, "too_close_to_tell": 1}, "mean_difference": 0.0, "mean_absolute_difference_as_percent_of_the_mean_size": 4.8, "mean_absolute_difference_in_changes_between_members_as_percent_of_their_mean_size": 16.3}}}, {"quantity": "the change in the ballistic conductance along [10-1], in % of the bare film's", "methods_and_checks": ["Plane-wave DFT in VASP, for perfect, free-standing cuts through the crystal, relaxed in r²SCAN, and scaled to each other method's lattice. The cover has one atom in each repeat of the bare film, or 4.4 per nm². It's perfectly ordered, so it changes the bands but scatters nothing. Its atoms lie 4.8 Å apart, in rows that are 4.7 Å apart and run at 0° to [1-10] and 76° to [10-1]. Sizes are nominal. The ballistic conductance counts the open channels at 300 K, and isn't a resistivity. It hasn't been checked against measurements."], "members": [{"member": "Cl", "note": "Of the bare film. An atom moved by 0.7 Å from the ideal cut, so this has partly rebuilt itself, and may no longer have the named faces or the crystal's packing.", "r²SCAN": -8.0, "PBEsol": -11.0, "RPBE": -7.0}, {"member": "F", "note": "Of the bare film. An atom moved by 0.7 Å from the ideal cut, so this has partly rebuilt itself, and may no longer have the named faces or the crystal's packing.", "r²SCAN": -14.0, "PBEsol": -16.0, "RPBE": -13.0}, {"member": "H", "note": "Of the bare film. An atom moved by 0.7 Å from the ideal cut, so this has partly rebuilt itself, and may no longer have the named faces or the crystal's packing.", "r²SCAN": -16.0, "PBEsol": -17.0, "RPBE": -15.0}, {"member": "N", "note": "Of the bare film. An atom moved by 0.7 Å from the ideal cut, so this has partly rebuilt itself, and may no longer have the named faces or the crystal's packing.", "r²SCAN": -13.0, "PBEsol": -13.0, "RPBE": -12.0}, {"member": "O", "note": "An atom moved by 0.7 Å from the bare film, so this has partly rebuilt itself, and may no longer have the named faces or the crystal's packing. Of the bare film. An atom moved by 0.7 Å from the ideal cut, so this has partly rebuilt itself, and may no longer have the named faces or the crystal's packing.", "r²SCAN": -13.0, "PBEsol": -13.0, "RPBE": -12.0}], "agreement": {"margin": 3.0, "all methods": {"on_each_member's_sign": {"agree": 5, "disagree": 0}, "on_each_pair's_order": {"agree": 2, "disagree": 0, "too_close_to_tell": 8}}, "PBEsol against r²SCAN": {"on_each_member's_sign": {"agree": 5, "disagree": 0}, "on_each_pair's_order": {"agree": 2, "disagree": 0, "too_close_to_tell": 8}, "mean_difference": -1.2, "mean_absolute_difference_as_percent_of_the_mean_size": 9.4, "mean_absolute_difference_in_changes_between_members_as_percent_of_their_mean_size": 47.1}, "RPBE against r²SCAN": {"on_each_member's_sign": {"agree": 5, "disagree": 0}, "on_each_pair's_order": {"agree": 4, "disagree": 0, "too_close_to_tell": 6}, "mean_difference": 1.0, "mean_absolute_difference_as_percent_of_the_mean_size": 7.8, "mean_absolute_difference_in_changes_between_members_as_percent_of_their_mean_size": 0.0}}}]}